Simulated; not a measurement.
{"formula": "Sc4Rh7Sb6", "space_group": "Im-3m", "property": "plasma frequency and Fermi velocity", "method": {"name": "r²SCAN", "program": "The DFT code and BoltzTraP2 26.3.1", "known_error": "In our tests on 28 metals, its plasma frequencies missed the measured ones by 13% in the median and were mostly too high, most of all in the magnets Fe and FeSn, at 1.7 and 2.6 times the measured."}, "notes": ["BoltzTraP2 interpolated the bands from 35 irreducible k-points. The sums over the Fermi surface are at 300 K, without spin–orbit coupling. The plasma frequency is Drude's, unscreened. All electrons are taken to have one mean free path λ, which isn't calculated. Correlations that make electrons heavier are left out."], "structure": {"cell": {"a": 8.544}, "sites": [["Sc", "8c", 0.25, 0.25, 0.25], ["Rh", "2a", 0, 0, 0], ["Rh", "12d", 0.25, 0, 0.5], ["Sb", "12e", 0.314, 0, 0]], "relaxed_in": "r²SCAN", "starting_structure": "a guess, made by putting other elements into a known structure and scaling its cell"}, "values": {"plasma_frequency_eV": 2.47, "rms_fermi_velocity_1e5_m_per_s": 2.93, "resistivity_times_mean_free_path_1e-16_ohm_m2": 24.5}, "ground_state": {"method": "r²SCAN", "program": "dft", "energy_above_hull_meV_per_atom": 26, "magnetic_order": "none"}, "notes_on_the_results": {"notes": ["On their own k-mesh, these sums have 0.50 states per eV and atom at the Fermi level."]}, "run_times": {"this_property": ["r²SCAN single point with band energies (17 atoms, 6×6×6 k-mesh, bands at 20 k-points): 32 s on 4 vCPUs (Intel Xeon).", "r²SCAN single point with band energies, 2 runs (17 atoms, 6×6×6 k-mesh): 14 s (bands at 35 k-points) and 42 s (bands at 320 k-points) on 16 vCPUs (Intel Xeon).", "BoltzTraP2, band interpolation and Boltzmann transport, 2 runs (17 atoms): 3 s (6 bands, 20 irreducible k-points) and 3 s (7 bands, 35 irreducible k-points) on 4 vCPUs (AMD EPYC).", "Together these used 17 vCPU-minutes."]}}